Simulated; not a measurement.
{"material": "I4₁md NbP(001) on F-43m GaP(100)", "family": "metals on semiconductors and insulators", "design": {"substrate": "GaP", "film": "NbP", "fit": 1}, "method": "One abrupt interface between two stoichiometric slabs in vacuum, at 0 K, with the film strained to the substrate. The bulk runs that line the slabs up are on that build too, but HSE06's edges are from an earlier one, and keep the places that they have there against the middle of r²SCAN+rVV10's gap. Indices are on the axes of each space group's standard setting. Each crystal was relaxed beforehand in r²SCAN+rVV10 in VASP. The learned potential PET-MAD ranked its faces and endings, and with D3 chose the arrangement, and but for magnetic metals and some other magnets set the film's thinning and inner displacements and each slab's far face, which DFT holds as they are. On earlier builds of our DFT code (PAW, 480 eV, dipole correction), r²SCAN+rVV10 first relaxed up to 6 Å on each side of the interface, and the same atoms of each slab alone, for up to three pairs of endings. The reported pair is the one that then had the highest work of separation less the cost of its two cuts, which is the potential's less what the bare slabs gain in DFT. The (001) of NbP is cut with its metal outermost. Wherever its bare slab's outer plane isn't yet wholly of P, the method starts that slab again with its outer bilayer slid and turned over, so that each Nb lies over an atom of P in the next bilayer, and each P over one of Nb. The film is then joined to the substrate again. PET-MAD, with D3, tries 48 placings of the two relaxed slabs as rigid bodies, and r²SCAN+rVV10 relaxes the best. That cell ends 0.31 J/m² above the first, so the first is reported. In the reported joined cell, NbP's outer plane is still wholly of Nb. The other bare slab is the search's own, and may not be its lowest. Band edges are those of the unstrained bulk crystals in HSE06, plus any spin–orbit shift, lined up by the atoms' potentials in each slab's middle, and followed to the interface along any field there. The spin–orbit shifts of GaP are from r²SCAN in VASP.", "check_against_measurements": {"summary": "The barriers were compared with published measurements on 249 pairs, whatever face was measured and with a pair's two barriers related by its measured gap, and were 0.45 eV off for electrons and 0.53 for holes (root mean square), with the largest misses on wide gaps. Their differences between two substrates under one metal beat predicting none, though for electrons only narrowly without the gaps of over 5 eV, but those between two metals on one substrate didn't: they were 0.44 eV off against 0.38, though 70% of those measured at 0.2 eV or more had the right sign. The works were compared with those of 62 pairs, mostly from liquid drops on ceramics or glass and then raised by 28% (the median by which the solid metals' calculated surface energies exceed their liquids' measured surface tensions), and were 0.76 J/m² too high on average, most of all on nitrides, SiC and diamond, and their differences were worse than predicting none (1.04 against 0.54 J/m²). The dipole is unchecked. Where two metals' barriers were calculated to differ by 0.65 eV or more, the measured difference was typically a third of that, so a ranking of metals is the calculation's, and may not hold in real contacts. The 25 electron barriers that were calculated at 0.6 eV or less, with 1.5 eV or more for holes, were 0.5 eV too low on average. About a fifth of the library was added after this comparison: most of its magnets, ordered alloys and semimetals, every crystal of over 24 atoms, and those with Pr, Nd or a noble gas. Eleven electron barriers with those metals, seven of them Cr's, were then 0.77 eV off, or 0.43 without Cr on BN, which was 2.2 eV too low. Three more were stopped unfinished.", "properties": {"electron barrier": {"bar": "missed, with an error in a change of substrate of 0.63 eV, against a bar of 0.40 and 1.31 for predicting no change", "least_change_taken_as_resolved": "0.65 eV"}, "hole barrier": {"bar": "missed, with an error in a change of substrate of 0.80 eV, against a bar of 0.40 and 1.71 for predicting no change", "least_change_taken_as_resolved": "0.8 eV"}}, "failed": {"a barrier's change between two metals on one substrate": "an error of 0.44 eV, against a bar of 0.40 and 0.38 for predicting no change", "work of separation": "an error in a change of 1.04 J/m², against a bar of 0.45 and 0.54 for predicting no change"}}, "known_limit": "Against measurements of liquid metals on crystals with a gap, this method's works of separation did worse than predicting no change. They are those of ideal, clean faces, and can be many times the measured ones, above all on diamond, SiC and nitrides. Our DFT code often warns that a k-mesh, which is shifted off Γ, lacks the crystal's symmetry. For 107 bulk crystals with that warning, the HSE06 gaps were within 0.1 eV of VASP's. Its effect on the slabs is untested.", "warnings": ["Nothing tests how far the two crystals would react in time, or whether this interface could be grown. Other faces, endings or oxygen contents can give very different values."], "caution": "Some of these results are doubtful; see the notes after them.", "substrate": {"formula": "GaP", "space_group": "F-43m", "lattice_lengths_A": [5.434, 5.434, 5.434], "face": "(100)", "cells_in_the_ending": 2, "outer_planes_before_relaxing": "P, Ga₂ at 1.4 Å, P₂ at 2.7 Å", "on_the_relaxed_bare_face": "each element's outermost atom lies at a depth of 0.0 Å for P and 1.7 Å for Ga", "hse06_gap_eV": 2.21, "r2scan_rvv10_gap_without_spin_orbit_coupling_eV": 1.79, "spin_orbit_coupling_included": true, "bare_ionisation_energy_eV": null, "bare_electron_affinity_eV": null}, "film": {"formula": "NbP", "space_group": "I4_1md", "lattice_lengths_A": [3.334, 3.334, 11.399], "face": "(001)", "cells_in_the_ending": 1, "outer_planes_before_relaxing": "Nb, P at 0.9 Å, Nb at 2.8 Å", "on_the_relaxed_bare_face": "each element's outermost atom lies at a depth of 0.0 Å for P and 0.8 Å for Nb", "note": "The lattice lengths are the unstrained crystal's, and the bare levels the strained film's.", "bare_work_function_eV": 4.6}, "fit": "5 cells of NbP(001) on 4 of GaP(100), with [120] along [01-1], in 59.1 Å² and 106 atoms; the film is strained by +3.1% and +3.1% in the plane and −2.6% along its normal", "values": {"electron_barrier_eV": 1.63, "hole_barrier_eV": 0.57, "work_of_separation_J_per_m2": null, "shortest_distance_across_A": 2.37, "interface_dipole_eV": null}, "standard_errors": {"electron_barrier_eV": 0.29, "hole_barrier_eV": 0.29, "work_of_separation_J_per_m2": null, "shortest_distance_across_A": 0.09, "interface_dipole_eV": null}, "definitions": {"electron_barrier_eV": "The substrate's conduction edge less the Fermi level.", "hole_barrier_eV": "The Fermi level less the substrate's valence edge.", "work_of_separation_J_per_m2": "The energy to part the interface into two relaxed slabs, with the film still strained.", "shortest_distance_across_A": "The shortest distance between an atom of the substrate and one of the film.", "interface_dipole_eV": "How far joining raises the film's levels against the substrate's, from where a common vacuum level puts them.", "standard_errors": "Rough allowances for tied endings, a field in a slab, charge in r²SCAN's bands or a semimetal's gap on the k-mesh. They aren't statistical, and leave out the method's own error."}, "search": ["GaP(100) is made neutral by a partly filled outer plane, and ends, before relaxing and in 2 cells of its face, in P, Ga₂ at 1.4 Å, P₂ at 2.7 Å", "NbP ends, before relaxing and in one cell of its face, in Nb, P at 0.9 Å, Nb at 2.8 Å"], "other_endings": null, "bonding": "shortest distance across 2.37 Å (Nb–P, the film's atom first); contacts within 1.17 times their covalent radii and 0.7 Å of both atoms' shortest: Nb–P 6.8 per nm² at 2.37–2.73 Å, Nb–Ga 13.5 per nm² at 2.77–3.20 Å", "structure": {"cell_A": [[0.0, 7.685, 0.0], [-7.685, 0.0, 0.0], [0.0, 0.0, 46.08]], "symbols": "P Ga Ga P P Ga Ga P P Ga Ga P P Ga Ga P P Ga Ga P P Ga Ga P P Ga Ga P P Ga Ga P P Ga Ga P P Ga Ga P P Ga Ga P P Ga Ga P P Ga Ga P P Ga Ga P P Nb P Nb P Nb P Nb P Nb P Nb P Nb P Nb P Nb P Nb P Nb P Nb P Nb P Nb P Nb P Nb P Nb P Nb P Nb P Nb P Nb P Nb P Nb P Nb P Nb", "substrate_atoms": 56, "positions_from_the_learned_potential_A": [[-1.92, 3.83, 6.93], [-3.38, 3.84, 8.63], [-0.47, 3.84, 8.63], [-0.0, 5.76, 9.91], [-7.68, 1.92, 9.91], [-5.76, 1.95, 11.29], [-1.92, 1.89, 11.29], [-1.92, 3.84, 12.63], [-5.76, 3.84, 12.66], [-0.0, 0.0, 14.0], [0.0, 3.84, 14.0], [-7.69, 5.76, 15.36], [-7.69, 1.92, 15.36], [-1.92, 5.76, 16.71], [-1.92, 1.92, 16.71], [-1.92, 3.84, 18.07], [-5.76, 3.84, 18.07], [-0.0, 0.0, 19.43], [0.0, 3.84, 19.43], [-7.65, 5.76, 20.81], [-7.65, 1.93, 20.75], [-5.82, 1.96, 22.23], [-5.71, 5.73, 22.24], [-1.92, 3.84, 23.44], [-5.76, 3.84, 23.67], [-0.13, 7.35, 24.82], [-0.13, 4.3, 24.93], [-0.67, 1.88, 25.63], [-5.76, 7.67, 6.93], [-7.22, 7.68, 8.63], [-4.31, 7.68, 8.63], [-3.84, 1.92, 9.91], [-3.84, 5.76, 9.91], [-1.92, 5.79, 11.29], [-5.76, 5.74, 11.29], [-5.77, 7.68, 12.63], [-1.92, 7.68, 12.66], [-3.84, 3.84, 14.0], [-3.84, 0.0, 14.0], [-3.84, 1.92, 15.36], [-3.84, 5.76, 15.36], [-5.76, 1.92, 16.71], [-5.76, 5.76, 16.71], [-5.76, 0.0, 18.07], [-1.92, 0.0, 18.07], [-3.84, 3.84, 19.43], [-3.84, 0.0, 19.43], [-3.88, 1.93, 20.82], [-3.89, 5.75, 20.75], [-1.97, 5.74, 22.05], [-1.87, 1.94, 22.05], [-5.77, 0.0, 23.59], [-1.92, 7.68, 23.3], [-3.71, 3.4, 24.93], [-3.72, 0.35, 24.81], [-3.19, 5.82, 25.65], [-6.5, 5.36, 39.15], [-4.19, 4.6, 38.33], [-7.27, 6.9, 36.41], [-4.97, 6.13, 35.49], [-1.13, 6.13, 33.62], [-6.51, 5.36, 32.73], [-0.36, 4.59, 30.86], [-5.75, 3.83, 29.98], [-6.45, 5.43, 28.06], [-4.17, 4.56, 27.41], [-3.43, 6.9, 39.15], [-1.12, 6.13, 38.33], [-4.2, 0.75, 36.41], [-1.89, 7.67, 35.49], [-5.74, 7.67, 33.62], [-3.44, 6.9, 32.73], [-4.97, 6.14, 30.86], [-2.67, 5.37, 29.96], [-3.4, 6.97, 28.1], [-1.08, 6.04, 27.14], [-4.97, 2.29, 39.15], [-2.66, 1.52, 38.33], [-5.73, 3.83, 36.41], [-3.43, 3.06, 35.49], [-7.28, 3.06, 33.62], [-4.97, 2.29, 32.73], [-6.52, 1.52, 30.86], [-4.22, 0.77, 29.96], [-5.06, 2.21, 28.06], [-2.74, 1.62, 27.14], [-1.89, 3.83, 39.15], [-7.27, 3.06, 38.33], [-2.66, 5.36, 36.41], [-0.36, 4.6, 35.49], [-4.2, 4.6, 33.62], [-1.9, 3.83, 32.73], [-3.44, 3.06, 30.86], [-1.13, 2.28, 29.95], [-1.91, 3.83, 28.14], [-7.33, 3.1, 27.4], [-0.35, 0.75, 39.15], [-5.73, 7.67, 38.33], [-1.12, 2.29, 36.41], [-6.5, 1.52, 35.49], [-2.67, 1.52, 33.62], [-0.36, 0.75, 32.73], [-1.9, 7.67, 30.85], [-7.27, 6.89, 29.96], [-0.39, 0.68, 28.09], [-5.73, 7.66, 27.16]], "relaxed_positions_A": [[-1.92, 3.83, 6.93], [-3.38, 3.84, 8.63], [-0.47, 3.84, 8.63], [-0.0, 5.76, 9.91], [-7.68, 1.92, 9.91], [-5.76, 1.95, 11.29], [-1.92, 1.89, 11.29], [-1.92, 3.84, 12.63], [-5.76, 3.84, 12.66], [0.0, 0.0, 14.0], [0.0, 3.84, 14.0], [-7.69, 5.76, 15.36], [-7.69, 1.92, 15.36], [-1.92, 5.76, 16.71], [-1.92, 1.92, 16.71], [-1.92, 3.84, 18.07], [-5.76, 3.84, 18.07], [0.0, 0.0, 19.43], [0.0, 3.84, 19.43], [-7.66, 5.76, 20.82], [-7.65, 1.93, 20.76], [-5.83, 1.96, 22.25], [-5.72, 5.74, 22.26], [-1.94, 3.85, 23.44], [-5.78, 3.85, 23.7], [-0.13, 7.3, 24.87], [-0.16, 4.31, 24.97], [-0.64, 1.88, 25.6], [-5.76, 7.67, 6.93], [-7.22, 7.68, 8.63], [-4.31, 7.68, 8.63], [-3.84, 1.92, 9.91], [-3.84, 5.76, 9.91], [-1.92, 5.79, 11.29], [-5.76, 5.74, 11.29], [-5.77, 7.68, 12.63], [-1.92, 7.68, 12.66], [-3.84, 3.84, 14.0], [-3.84, 0.0, 14.0], [-3.84, 1.92, 15.36], [-3.84, 5.76, 15.36], [-5.76, 1.92, 16.71], [-5.76, 5.76, 16.71], [-5.76, 0.0, 18.07], [-1.92, 0.0, 18.07], [-3.84, 3.84, 19.43], [-3.84, 0.0, 19.43], [-3.89, 1.93, 20.82], [-3.9, 5.76, 20.75], [-1.98, 5.75, 22.06], [-1.88, 1.95, 22.07], [-5.78, 0.01, 23.61], [-1.93, 7.69, 23.34], [-3.72, 3.46, 24.97], [-3.74, 0.42, 24.83], [-3.34, 5.89, 25.71], [-6.45, 5.32, 39.23], [-4.14, 4.56, 38.42], [-7.22, 6.86, 36.5], [-4.91, 6.09, 35.58], [-1.08, 6.09, 33.71], [-6.46, 5.32, 32.82], [-0.31, 4.55, 30.93], [-5.7, 3.78, 30.05], [-6.42, 5.36, 28.11], [-4.13, 4.54, 27.49], [-3.38, 6.86, 39.23], [-1.07, 6.1, 38.42], [-4.14, 0.71, 36.5], [-1.84, 7.63, 35.58], [-5.69, 7.63, 33.71], [-3.38, 6.86, 32.82], [-4.92, 6.1, 30.94], [-2.62, 5.35, 30.03], [-3.33, 6.96, 28.17], [-1.05, 6.05, 27.19], [-4.91, 2.25, 39.23], [-2.6, 1.48, 38.42], [-5.68, 3.79, 36.5], [-3.38, 3.02, 35.58], [-7.23, 3.02, 33.71], [-4.92, 2.25, 32.82], [-6.46, 1.47, 30.94], [-4.15, 0.72, 30.03], [-4.98, 2.19, 28.11], [-2.66, 1.58, 27.19], [-1.84, 3.79, 39.23], [-7.22, 3.02, 38.42], [-2.61, 5.33, 36.5], [-0.3, 4.56, 35.58], [-4.15, 4.56, 33.71], [-1.85, 3.79, 32.82], [-3.38, 3.02, 30.94], [-1.06, 2.23, 30.01], [-1.84, 3.8, 28.2], [-7.27, 3.02, 27.39], [-0.3, 0.71, 39.23], [-5.68, 7.63, 38.42], [-1.07, 2.25, 36.5], [-6.45, 1.48, 35.58], [-2.61, 1.48, 33.71], [-0.31, 0.71, 32.82], [-1.84, 7.64, 30.94], [-7.23, 6.86, 30.01], [-0.3, 0.64, 28.11], [-5.61, 7.57, 27.17]], "largest_force_eV_per_A": 0.032}, "notes_on_the_results": {"warnings": ["The slab of GaP carries a field, by which its levels are put 0.28 eV higher at the interface than in its middle. The values are less sure for that.", "Alone, the slab of GaP has states deep in its gap, as a face that isn't fully reconstructed does. Its bare levels, the dipole and the work may therefore be far from a real surface's, and so may the line-up where the crystals hardly bond.", "Alone, the slab of NbP has rearranged, moving an atom of Nb by 2.0 Å. Its bare levels are that slab's, and the work is measured against it.", "The new slab is one more start, and not a search of the face's reconstructions, and the second joined cell is one more placing. A lower joined cell would have a higher work, and could have another line-up and dipole. The comparison with measurements had each search's own bare slabs and joined cell, so it doesn't test a work that is found this way.", "The pairs of endings were ranked before this one was started again, and another could come first if it were too. The standard errors don't allow for that.", "Only the first pair of endings was started again, so the others' values aren't given.", "Another pair of endings tied with the first, in that ranking or in the potential's alone."], "why_null": "Values of bare_ionisation_energy_eV, bare_electron_affinity_eV, work_of_separation_J_per_m2, interface_dipole_eV and other_endings that aren't known to be sound are left out."}, "run_times": ["structure search with the learned potential PET-MAD and D3 (106 atoms): 245 s on 16 vCPUs (AMD EPYC).", "r²SCAN+rVV10 potentials and edges of a bulk crystal in our DFT code (2 atoms): 3 s on 16 vCPUs (AMD EPYC).", "HSE06 band edges of a bulk crystal in our DFT code (2 atoms): 8 s on 16 vCPUs (Intel Xeon).", "r²SCAN+rVV10 relaxation of a slab in our DFT code, 5 runs (50 to 106 atoms): 41 to 132 s each on 16 vCPUs (AMD EPYC, Intel Xeon).", "r²SCAN+rVV10 single point of a slab in our DFT code, 5 runs (50 to 106 atoms): 27 to 219 s each on 16 vCPUs (AMD EPYC, Intel Xeon).", "r²SCAN+rVV10 single point of a slab in our DFT code, 2 runs (106 atoms): 85 to 134 s each on 16 vCPUs (Intel Xeon).", "r²SCAN+rVV10 single point of a slab in our DFT code, 3 runs (50 to 56 atoms): 30 to 37 s each on 8 vCPUs (AMD EPYC).", "potentials and band edges of a bulk crystal in our DFT code, in r²SCAN+rVV10 (2 atoms): 3 s on 16 vCPUs (AMD EPYC).", "r²SCAN+rVV10 relaxation of a slab in our DFT code, 2 runs (50 to 106 atoms): 40 to 250 s each on 8 vCPUs (AMD EPYC).", "search of a film's placings with the learned potential PET-MAD and D3 (106 atoms): 71 s on 16 vCPUs (AMD EPYC).", "HSE06 band edges of GaP, at listed points and over the zone, in our DFT code (2 atoms): 10 s on 16 vCPUs (AMD EPYC)."]}